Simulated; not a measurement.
{"property": "segregation of a dopant, solute or vacancy to a planar fault", "host": "RuAl", "host_structure": "B2", "fault": "antiphase boundary on (1 1 0), with a shift of 1/2[1 -1 1]", "guest": "Fe on a site of Ru", "series": ["Guests on sites of Ru at the antiphase boundary on (1 1 0), with a shift of 1/2[1 -1 1] in B2 RuAl"], "definition": "A segregation energy is that of the cell with the guest at a site, less that with it at the reference, 11.6 Å from the fault's middle. A negative one means that the fault binds the guest. As the clean fault relaxed, its two sides moved 0.6 Å sideways from the ideal structure's.", "method": "r²SCAN, with plane waves and PAW, in a fixed periodic cell of 132 sites, in which the faults lie 23 Å apart and the guest 8.4 Å from its images. The learned potential PET-MAD, which knows no charge, relaxed 15 starts, with the guest or its neighbours pushed off each site. r²SCAN relaxed every atom, from each ideal site, keeping each start's symmetry. The plane waves faded out smoothly about a cutoff of 510 eV, with Gaussian smearing of 0.2 eV, and energies are taken to zero width. It was relaxed on 3×3×1 k-points, and its energy is on 9×8×2. The DFT code's search for lower electronic states ran on each final structure, on the coarser mesh, and included magnetic ones. PBEsol and RPBE repeated the main sites as single points on r²SCAN's structures, at 390 and 390 eV. The structures were scaled by 0.998 for PBEsol and 1.013 for RPBE, which brings the pure host to that functional's own volume. There is no spin–orbit coupling, and no vibration or temperature. Neighbours are listed out to 3.15 Å, or to 1.22 times the nearest one's distance if that is more.", "known_errors": "These segregation energies haven't been checked against measurements. Wider or longer cells, or denser k-meshes, moved the energies of ten substitutional solutes in nonmagnetic elemental metals by 0.005 eV (5%) on average, and at most by 0.02. Larger cells weren't tried in compounds. A search with three times the starts and no symmetry changed one of 13 cases drawn at random, none of them an interstitial, by over 0.01 eV. That was Ni in TiN, by 0.06, which can leave its site in several directions. A metal's expansion is an estimate, corrected by the finer mesh's stress and a guessed stiffness, and can differ by 0.05 Å from its relaxed structure's.", "doubts": ["Some of these results are doubtful; see the notes after them."], "segregation_energy_on_the_site_nearest_the_fault's_middle_eV": {"r2SCAN": 0.291, "PBEsol": 0.021, "RPBE": 0.119}, "agreement": "The methods agree on the sign. They span 0.27, or 188% of their mean size.", "lowest_site_near_the_fault": {"height_ang": -5.28, "segregation_energy_eV": {"r2SCAN": -0.041, "PBEsol": -0.02, "RPBE": -0.023}}, "sites": [{"height_ang": -0.97, "segregation_energy_eV": {"r2SCAN": 0.291, "PBEsol": 0.021, "RPBE": 0.119}, "r2SCAN": {"without_the_guest": {"neighbours_ang": "2 Al at 2.578, 2 Al at 2.598, 2 Ru at 2.627, 2 Al at 2.670, 1 Al at 2.761, 2 Ru at 2.983, 1 Ru at 3.026, 1 Ru at 3.058"}, "neighbours_ang": "2 Ru at 2.555, 2 Al at 2.618, 2 Al at 2.638, 2 Al at 2.712, 1 Al at 2.768, 1 Ru at 2.957, 1 Ru at 2.962, 1 Ru at 2.994, 1 Ru at 3.074", "move_off_the_site_ang": 0.05, "moment_muB": 2.58, "segregation_on_the_coarser_mesh_eV": 0.323}}, {"height_ang": -3.16, "segregation_energy_eV": {"r2SCAN": 0.288, "PBEsol": 0.209, "RPBE": 0.229}, "r2SCAN": {"without_the_guest": {"neighbours_ang": "2 Al at 2.525, 4 Al at 2.583, 2 Al at 2.588, 3 Ru at 2.983, 1 Ru at 2.998, 1 Ru at 3.026, 1 Ru at 3.058"}, "neighbours_ang": "2 Al at 2.639, 2 Al at 2.663, 3 Al at 2.673, 1 Al at 2.676, 1 Ru at 2.794, 1 Ru at 2.806, 2 Ru at 2.901, 1 Ru at 3.037, 1 Ru at 3.055", "move_off_the_site_ang": 0.1, "moment_muB": 2.77, "segregation_on_the_coarser_mesh_eV": 0.311}}, {"height_ang": -5.28, "segregation_energy_eV": {"r2SCAN": -0.041, "PBEsol": -0.02, "RPBE": -0.023}, "r2SCAN": {"without_the_guest": {"neighbours_ang": "2 Al at 2.574, 4 Al at 2.580, 2 Al at 2.585, 3 Ru at 2.982, 2 Ru at 2.986, 1 Ru at 2.998"}, "neighbours_ang": "6 Al at 2.673, 2 Al at 2.677, 1 Ru at 2.873, 1 Ru at 2.878, 2 Ru at 2.885, 1 Ru at 2.898, 1 Ru at 2.905", "move_off_the_site_ang": 0.01, "moment_muB": 2.79, "segregation_on_the_coarser_mesh_eV": -0.042}}, {"height_ang": -9.5, "segregation_energy_eV": {"r2SCAN": -0.02}, "r2SCAN": {"without_the_guest": {"neighbours_ang": "8 Al at 2.584, 5 Ru at 2.982, 1 Ru at 2.985"}, "neighbours_ang": "8 Al at 2.673, 2 Ru at 2.883, 3 Ru at 2.888, 1 Ru at 2.895", "move_off_the_site_ang": 0.0, "moment_muB": 2.78, "segregation_on_the_coarser_mesh_eV": -0.027}}, {"height_ang": -11.61, "role": "the reference", "stands_at_eV": 0.0, "r2SCAN": {"without_the_guest": {"neighbours_ang": "8 Al at 2.583, 6 Ru at 2.983"}, "neighbours_ang": "8 Al at 2.671, 2 Ru at 2.884, 4 Ru at 2.891", "move_off_the_site_ang": 0.0, "moment_muB": 2.78}}], "relaxation_volume_at_the_reference_from_the_cell's_pressure_r2SCAN_ang3": 0.4, "clean_fault_r2SCAN": {"energy_mJ_per_m2": 610, "expansion_along_the_normal_ang": 0.17, "volume_for_each_site_ang3": 13.37}, "perfect_crystal_r2SCAN": {"space_group": "Pm-3m (221)", "unstrained_cell_to_which_the_indices_refer": {"a_ang": 2.983, "b_ang": 2.983, "c_ang": 2.983, "alpha": 90.0, "beta": 90.0, "gamma": 90.0}, "bulk_modulus_at_fixed_shape_and_sites_GPa": 220}, "structures_r2SCAN": {"about": "The atoms are those nearest the guest, in Å from it, with z along the fault's normal.", "cell_ang": [[0.0, 8.438, 0.0], [-8.95, 0.0, 0.0], [-1.492, 0.559, 23.374]], "at_a_height_of_-0.97_ang": ["Fe 0.000 0.000 0.000", "Ru 1.479 0.483 2.025", "Ru -1.485 0.482 2.025", "Al -1.505 2.134 -0.165", "Al 1.509 2.135 -0.164", "Al -1.507 -2.156 -0.182", "Al 1.512 -2.155 -0.182", "Al -1.493 -0.053 -2.263", "Al 1.496 -0.053 -2.263", "Al -0.004 -1.627 2.239", "Ru -2.956 -0.030 -0.053", "Ru 2.961 -0.029 -0.051", "Ru 0.001 2.048 -2.184", "Ru 0.001 -2.153 -2.194", "Al -0.005 2.582 2.215", "Al 2.976 -1.633 2.226", "Al -2.984 -1.631 2.225", "Ru 0.003 4.195 -0.030", "Ru -2.980 2.052 -2.217", "Ru 2.981 2.052 -2.216", "Al -0.004 0.505 4.269", "Ru -2.982 -2.159 -2.224", "Ru 2.984 -2.159 -2.223", "Ru 0.002 -0.047 -4.335", "Ru 1.483 -3.723 2.071", "Ru -1.493 -3.723 2.072", "Al 2.981 2.591 2.223", "Al -2.989 2.590 2.223"], "at_the_reference": ["Fe 0.000 0.000 0.000", "Al -1.540 -0.003 2.181", "Al 1.540 0.003 -2.181", "Al -1.542 2.181 0.000", "Al -1.543 -2.181 0.001", "Al 1.543 2.181 -0.001", "Al 1.542 -2.181 0.000", "Al -1.542 0.003 -2.182", "Al 1.542 -0.003 2.182", "Ru -0.003 -2.040 -2.040", "Ru 0.003 2.040 2.040", "Ru 2.889 0.000 0.001", "Ru -2.889 0.000 -0.001", "Ru -0.003 2.049 -2.042", "Ru 0.003 -2.049 2.042", "Ru 0.000 -4.219 0.000", "Ru -2.984 2.108 2.112", "Ru 2.984 -2.108 -2.112", "Ru -0.003 0.002 -4.223", "Ru 0.003 -0.002 4.223", "Ru 2.989 2.108 2.112", "Ru -2.989 -2.108 -2.112", "Ru -2.985 -2.116 2.113", "Ru 2.985 2.116 -2.113", "Ru -2.989 2.115 -2.112", "Ru 2.989 -2.115 2.112"]}, "notes_on_the_results": {"doubts": ["In PBEsol the largest moments at the main sites are 2.27, 1.76, 2.16 and 2.29 μB, unlike r²SCAN's, so its energies are of another magnetic state."]}, "run_times": ["r²SCAN relaxation of the perfect crystal, in the DFT code (2 atoms): 15 s on 8 vCPUs (AMD EPYC).", "a search of a boundary's structures on the learned potential PET-MAD (22 atoms): 35 s on 16 vCPUs (Intel Xeon).", "r²SCAN relaxation of a fault, with single points of it and of the perfect crystal, in the DFT code (22 atoms): 581 s on 16 vCPUs (AMD EPYC).", "a search of a guest's sites and forms on the learned potential PET-MAD (132 atoms): 55 s on 16 vCPUs (AMD EPYC).", "r²SCAN runs of the wide cell without a guest, in the DFT code, 2 runs (132 atoms): 322 to 456 s each on 16 vCPUs (AMD EPYC).", "r²SCAN relaxation and single point of a guest at one site, in the DFT code, 4 runs (132 atoms): 62 to 83 s each on one H200.", "r²SCAN relaxation and single point of a guest at one site, in the DFT code (132 atoms): 1,231 s on 32 vCPUs (AMD EPYC).", "PBEsol search for the perfect crystal's volume, in the DFT code (2 atoms): 6 s on 8 vCPUs (AMD EPYC).", "PBEsol single points on r²SCAN's structures, in the DFT code (132 atoms): 1,359 s on 16 vCPUs (Intel Xeon).", "PBEsol single points on r²SCAN's structures, in the DFT code, 3 runs (132 atoms): 602 to 1,475 s each on 32 vCPUs (AMD EPYC, Intel Xeon).", "RPBE search for the perfect crystal's volume, in the DFT code (2 atoms): 9 s on 8 vCPUs (AMD EPYC).", "RPBE single points on r²SCAN's structures, in the DFT code (132 atoms): 1,237 s on 16 vCPUs (Intel Xeon).", "RPBE single points on r²SCAN's structures, in the DFT code, 3 runs (132 atoms): 756 to 899 s each on 32 vCPUs (AMD EPYC, Intel Xeon)."]}